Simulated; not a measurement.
{"formula": "Sr3PdGa10O20", "space_group": "C2/m", "property": "Bader charges", "method": {"name": "r²SCAN, with Bader's analysis of the density", "program": "our DFT code", "known_error": "In our tests on over 100 crystals, our DFT code's and VASP's mean charges of an element differed by 0.01 e in the median, and by about 0.3 e at most, in perchlorates, where our DFT code's match a calculation with all the electrons."}, "notes": ["Sites are numbered by element in the order of the structure's list, and are given only where an element's atoms differ by 0.05 e or more.", "A Bader charge is not an oxidation state: in a salt it's usually smaller, and in an alloy it also counts how the atoms share the space.", "Our own script averages the atoms' charges, and gives any maximum of the density on a bond between two like atoms of a non-metal or metalloid to those atoms.", "The remaining notes are on the crystal's structure and ground state.", "In our tests on compounds of Rh, Ir, Pd, Pt or Au with oxygen or a halogen, the gap in r²SCAN was typically 30 to 50% narrower than HSE06's, which may itself be too wide."], "structure": {"cell": {"a": 15.509, "b": 11.621, "c": 5.153, "beta": 108.75}, "sites": [["Sr", "2a", 0, 0, 0], ["Sr", "4i", 0.2749, 0, 0.291], ["Pd", "2b", 0, 0.5, 0], ["Ga", "4h", 0, 0.3672, 0.5], ["Ga", "8j", 0.1385, 0.2838, 0.168], ["Ga", "8j", 0.1424, 0.1361, 0.6549], ["O", "4i", 0.0943, 0, 0.4948], ["O", "4i", 0.4326, 0, 0.6019], ["O", "8j", 0.0752, 0.382, 0.8876], ["O", "8j", 0.0802, 0.2528, 0.4248], ["O", "8j", 0.1408, 0.1407, 0.011], ["O", "8j", 0.2407, 0.3632, 0.3493]], "relaxed_in": "r²SCAN", "starting_structure": "a guess, made by putting other elements into another crystal's structure, and relaxing or resizing it with learned potentials"}, "values": {"mean_charges_e": {"Sr": 1.68, "Pd": 1.51, "Ga": 1.95, "O": -1.3}, "charges_of_unlike_sites_e": {"Ga1": 2.03, "Ga2": 1.94, "Ga3": 1.92, "O1": -1.36, "O2": -1.18, "O3": -1.18, "O4": -1.33, "O5": -1.37, "O6": -1.36}, "mean_basin_volumes_Å3": {"Sr": 18.2, "Pd": 10.8, "Ga": 8.4, "O": 14.5}}, "ground_state": {"method": "r²SCAN", "program": "our DFT code", "energy_above_hull_meV_per_atom": 0, "magnetic_order": "none"}, "run_times": {"this_property": ["Our DFT code, r²SCAN single point with Bader charges (34 atoms, 105 k-points): 26 s on 16 vCPUs (AMD EPYC)."]}}